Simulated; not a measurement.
{"formula": "Ra4SrBr10", "space_group": "I4/m", "property": "Bader charges", "method": {"name": "r²SCAN+rVV10, with Bader's analysis of the density", "program": "our DFT code", "known_error": "In our tests on over 100 crystals, our DFT code's and VASP's mean charges of an element differed by 0.01 e in the median, and by about 0.3 e at most, in perchlorates, where our DFT code's match a calculation with all the electrons."}, "notes": ["A Bader charge is not an oxidation state: in a salt it's usually smaller, and in an alloy it also counts how the atoms share the space.", "Our own script averages the atoms' charges, and gives any maximum of the density on a bond between two like atoms of a non-metal or metalloid to those atoms.", "The values leave out spin–orbit coupling.", "The remaining notes are on the crystal's structure and ground state.", "Nearly all the compounds of Ra from which the hull is built are copies of like elements' compounds, so a missing competing phase is likelier than usual.", "The gap of a halide in r²SCAN+rVV10 is typically 25 to 35% too narrow, by our tests."], "structure": {"cell": {"a": 12.246, "c": 7.755}, "sites": [["Ra", "8h", 0.2023, 0.3994, 0], ["Sr", "2a", 0, 0, 0], ["Br", "4d", 0, 0.5, 0.25], ["Br", "16i", 0.097, 0.1933, 0.2409]], "relaxed_in": "r²SCAN+rVV10", "starting_structure": "a guess, made by putting other elements into another crystal's structure, with its cell estimated from like compounds, by learned potentials and a fit to DFT's volumes"}, "values": {"mean_charges_e": {"Ra": 1.61, "Sr": 1.64, "Br": -0.81}, "mean_basin_volumes_Å3": {"Ra": 31.6, "Sr": 20.5, "Br": 40.5}}, "ground_state": {"method": "r²SCAN+rVV10", "program": "our DFT code", "energy_above_hull_meV_per_atom": 32, "magnetic_order": "none"}, "notes_on_the_results": {"notes": ["The basins leave out 5% of the cell, where the density is under 0.001 electrons per bohr³."]}, "run_times": {"this_property": ["Our DFT code, r²SCAN+rVV10 single point with Bader charges (15 atoms, 81 k-points): 27 s on 16 vCPUs (Intel Xeon)."]}}